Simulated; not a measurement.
{"formula": "Sr5Pt19", "space_group": "R-3m", "property": "plasma frequency and Fermi velocity", "method": {"name": "r²SCAN", "program": "The DFT code and BoltzTraP2 26.3.1", "known_error": "In our tests on 28 metals, its plasma frequencies missed the measured ones by 13% in the median and were mostly too high, most of all in the magnets Fe and FeSn, at 1.7 and 2.6 times the measured."}, "notes": ["BoltzTraP2 interpolated the bands from 338 irreducible k-points. The sums over the Fermi surface are at 300 K, without spin–orbit coupling. The plasma frequency is Drude's, unscreened. All electrons are taken to have one mean free path λ, which isn't calculated. Correlations that make electrons heavier are left out."], "structure": {"cell": {"a": 5.47, "c": 52.758}, "sites": [["Sr", "3a", 0, 0, 0], ["Sr", "6c", 0, 0, 0.079], ["Sr", "6c", 0, 0, 0.1531], ["Pt", "3b", 0, 0, 0.5], ["Pt", "6c", 0, 0, 0.2502], ["Pt", "6c", 0, 0, 0.3331], ["Pt", "6c", 0, 0, 0.4156], ["Pt", "18h", 0.1657, 0.8343, 0.2091], ["Pt", "18h", 0.1665, 0.8335, 0.2921]], "relaxed_in": "r²SCAN", "starting_structure": "a guess, made by putting other elements into another crystal's structure, and relaxing or resizing it with learned potentials"}, "values": {"plasma_frequency_eV": 3.23, "rms_fermi_velocity_1e5_m_per_s": 3.66, "resistivity_times_mean_free_path_1e-16_ohm_m2": 19.1, "lowest_plasma_frequency_eV": 2.36, "highest_plasma_frequency_eV": 3.58, "resistivity_times_mean_free_path_along_best_axis_1e-16_ohm_m2": 16.1, "resistivity_times_mean_free_path_along_worst_axis_1e-16_ohm_m2": 30.6}, "ground_state": {"method": "r²SCAN", "program": "dft", "energy_above_hull_meV_per_atom": 2, "magnetic_order": "none"}, "notes_on_the_results": {"notes": ["The plasma frequency is 3.58 eV in the ab plane and 2.36 along c, with a root mean square of 3.23. On their own k-mesh, these sums have 0.57 states per eV and atom at the Fermi level.", "The resistivity times λ is 16.1 × 10⁻¹⁶ Ω m² in the ab plane and 30.6 along c, with a harmonic mean of 19.1."]}, "run_times": {"this_property": ["r²SCAN single point with band energies, 7 runs (24 atoms, 98 k-points): from 17 s (bands at 24 k-points) to 2.8 min (bands at 320 k-points) on 16 vCPUs, summing to 9.0 min.", "BoltzTraP2, band interpolation and Boltzmann transport, 4 runs (24 atoms, 14 bands): from 3 s (24 irreducible k-points) to 4 s (338 irreducible k-points) on 4 vCPUs (Intel Xeon), summing to 13 s.", "Together these used 2.4 vCPU-hours."]}}